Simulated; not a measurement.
{"formula": "Lu4Zr3O12", "space_group": "P1", "property": "effective masses", "method": {"name": "r²SCAN without spin–orbit coupling or phonons, as the bare bands' conductivity masses, averaged over each edge's carriers at 300 K", "program": "The DFT code and BoltzTraP2 26.3.1"}, "notes": ["A carrier's mass is the harmonic mean over directions.", "The distance to the next band is the least at one k-point, among the states within 0.1 eV of the edge.", "r²SCAN puts lutetium's filled 4f level too high, so it may form the valence top here or mix into it, where a real crystal's doesn't.", "Coordinates of k are in the reciprocal axes of the conventional cell.", "The remaining notes are on the crystal's structure and ground state.", "The gap in r²SCAN is typically 20 to 30% too narrow, by our tests."], "caution": "Some of these results are doubtful; see the notes after them.", "values": {"electron_mass_mₑ": 4.4, "electron_masses_by_direction_mₑ": {"at 14° from a": 3.1, "at 25° from the normal to the ab plane": 5.1, "at 34° from b": 6.2}, "electron_density_of_states_mass_mₑ": 4.9, "effective_density_of_conduction_states_at_300_K_per_cm3": 2.7e+20, "conduction_bottom_at": "zone-boundary point k = (−0.5, 0.5, 0.5)", "distance_to_the_next_conduction_band_eV": 0.12, "hole_mass_mₑ": 10, "hole_masses_by_direction_mₑ": {"at 49° from the normal to the bc plane": 8.0, "at 39° from a": 8.5, "at 19° from the normal to the ab plane": 18}, "hole_density_of_states_mass_mₑ": 14, "effective_density_of_valence_states_at_300_K_per_cm3": 1.3e+21, "valence_top_at": "near k = (0.1, 0.22, 0.38)", "distance_to_the_next_valence_band_eV": 0.03}, "structure": {"cell": {"a": 6.299, "b": 6.316, "c": 6.322, "alpha": 99.11, "beta": 99.59, "gamma": 99.36}, "sites": [["Lu", "1a", 0, 0, 0], ["Lu", "1a", 0.0888, 0.5498, 0.2497], ["Lu", "1a", 0.5333, 0.296, 0.175], ["Lu", "1a", 0.7013, 0.8251, 0.469], ["Zr", "1a", 0.2505, 0.079, 0.5486], ["Zr", "1a", 0.3923, 0.6915, 0.8606], ["Zr", "1a", 0.7807, 0.3842, 0.7215], ["O", "1a", 0.0733, 0.5953, 0.9025], ["O", "1a", 0.2138, 0.256, 0.2941], ["O", "1a", 0.3155, 0.7617, 0.5439], ["O", "1a", 0.3357, 0.0068, 0.9358], ["O", "1a", 0.4482, 0.3697, 0.7641], ["O", "1a", 0.4697, 0.6304, 0.1751], ["O", "1a", 0.5707, 0.121, 0.4586], ["O", "1a", 0.7136, 0.7542, 0.8035], ["O", "1a", 0.817, 0.5025, 0.442], ["O", "1a", 0.8163, 0.2732, 0.0268], ["O", "1a", 0.9743, 0.125, 0.6781], ["O", "1a", 0.9806, 0.8698, 0.2945]], "relaxed_in": "r²SCAN", "starting_structure": "a guess, made by putting other elements into another crystal's structure, and relaxing or resizing it with learned potentials"}, "ground_state": {"method": "r²SCAN", "program": "dft", "energy_above_hull_meV_per_atom": 0, "magnetic_order": "none"}, "notes_on_the_results": {"notes": ["HSE06 puts the valence top at Γ, so the holes' masses may differ from these."], "on_the_method": {"known_error": "We have no test on bands as narrow as its electrons' and holes', whose masses depend strongly on the functional, and whose real carriers often hop as small polarons."}}, "run_times": {"this_property": ["r²SCAN single point with band energies, 5 runs (19 atoms, 48 k-points): from 21 s (bands at 90 k-points) to 1.7 min (bands at 320 k-points) on 16 vCPUs, summing to 4.6 min.", "r²SCAN single point with band energies (19 atoms, 48 k-points, bands at 1 k-point): 23 s on 4 vCPUs (AMD EPYC).", "BoltzTraP2, band interpolation and Boltzmann transport (19 atoms, 10 bands, 475 irreducible k-points): 12 s on 4 vCPUs (Intel Xeon).", "Together these used 75 vCPU-minutes."]}}